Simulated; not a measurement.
{"series": "Selective deposition: each precursor on a layer of SiMe₃(NMe₂) [(dimethylamino)trimethylsilane] on bare Ru(10-10)", "what_changes": "the precursor", "about": "These values are gathered from the members' own records, and the series may have further members that aren't given here. A pair of members is compared in the methods that have both. The methods disagree on it if two put it in opposite orders, each by more than any stated margin, and it's otherwise too close to tell if one is within that margin. Signs are counted likewise. A percentage is null where the mean size is within the margin. Agreement between methods doesn't show that they're right.", "quantities": [{"quantity": "the whole precursor's adsorption energy on the full layer, in eV", "methods_and_checks": ["Plane-wave PAW DFT on slabs in the DFT code. Learned potentials proposed the structures, r²SCAN+rVV10 converged them, and any other method is a single point on those. Energies have no zero-point terms. Each member has the fastest of its searched reactions, by transition-state theory at 250 °C and 10 Pa, so the sort can change along the series. A product can fall back until its by-product leaves, or until a further step uses it up, which is assumed to take a second. An H atom that splits off an arriving molecule on a metal is assumed not to return. The layer is one packing in a small periodic cell, on an ideal slab, and a missing molecule repeats in every cell. A real layer has a range of gaps, and boundaries and dirt, and can spread aside to make room. A co-reactant can also change it, as by hydrolysing a silane's remaining ligands. So these numbers don't say whether a real film grows. No barrier in a layer has been checked against a measurement. Forty cases on layers were searched again, from another seed and with twice the effort. In r²SCAN+rVV10, 76 bound states moved by 0.06 eV on average (5% of the binding), and three were lower by 0.2 to 0.9 eV. 126 reactions' tops moved by 0.15 eV (13% of their mean distance from the gas's level): 12 were lower by 0.2 to 1.3 eV, and 14 higher by 0.2 to 1.0. So the fastest rate at 250 °C moved over a hundredfold on 17 of 75 faces. Both searches share their potentials and their rules for sites, and can miss the same path. These are calculated steps on ideal slabs, and no forecast of whether or where a film grows, even where the methods agree. A rule that we built on such steps called 22 of 50 published cases of selective deposition rightly (44%), where always saying “no selectivity” gets 25."], "members": [{"member": "Hf(NMe₂)₄ [tetrakis(dimethylamido)hafnium]", "r²SCAN+rVV10": -1.12, "rev-vdW-DF2": -0.93, "optB88-vdW": -1.4}, {"member": "HfCl₄ [hafnium tetrachloride]", "note": "It binds more strongly beyond a barrier to its entry.", "r²SCAN+rVV10": -0.94, "rev-vdW-DF2": -0.71, "optB88-vdW": -0.92}, {"member": "MoCl₅ [molybdenum pentachloride]", "r²SCAN+rVV10": -5.54, "rev-vdW-DF2": -5.16, "optB88-vdW": -5.04}, {"member": "MoO₂Cl₂ [dichlorodioxomolybdenum]", "r²SCAN+rVV10": -3.83, "rev-vdW-DF2": -3.4, "optB88-vdW": -3.46}, {"member": "Ru(EtCp)₂ [bis(ethylcyclopentadienyl)ruthenium]", "r²SCAN+rVV10": -1.1, "rev-vdW-DF2": -0.97, "optB88-vdW": -1.34}, {"member": "Ru(tmm)(CO)₃ [tricarbonyl(trimethylenemethane)ruthenium]", "r²SCAN+rVV10": -0.83, "rev-vdW-DF2": -0.68, "optB88-vdW": -0.98}], "agreement": {"margin": 0.1, "all methods": {"on_each_member's_sign": {"agree": 6, "disagree": 0}, "on_each_pair's_order": {"agree": 13, "disagree": 0, "too_close_to_tell": 2}}, "rev-vdW-DF2 against r²SCAN+rVV10": {"on_each_member's_sign": {"agree": 6, "disagree": 0}, "on_each_pair's_order": {"agree": 13, "disagree": 0, "too_close_to_tell": 2}, "mean_difference": 0.252, "mean_absolute_difference_as_percent_of_the_mean_size": 11.3, "mean_absolute_difference_in_changes_between_members_as_percent_of_their_mean_size": 6.9}, "optB88-vdW against r²SCAN+rVV10": {"on_each_member's_sign": {"agree": 6, "disagree": 0}, "on_each_pair's_order": {"agree": 13, "disagree": 0, "too_close_to_tell": 2}, "mean_difference": 0.0367, "mean_absolute_difference_as_percent_of_the_mean_size": 11.7, "mean_absolute_difference_in_changes_between_members_as_percent_of_their_mean_size": 18.3}}}, {"quantity": "the energy of the fastest reaction's top on the full layer, from the reactants, in eV", "methods_and_checks": ["Plane-wave PAW DFT on slabs in the DFT code. Learned potentials proposed the structures, r²SCAN+rVV10 converged them, and any other method is a single point on those. Energies have no zero-point terms. Each member has the fastest of its searched reactions, by transition-state theory at 250 °C and 10 Pa, so the sort can change along the series. A product can fall back until its by-product leaves, or until a further step uses it up, which is assumed to take a second. An H atom that splits off an arriving molecule on a metal is assumed not to return. The layer is one packing in a small periodic cell, on an ideal slab, and a missing molecule repeats in every cell. A real layer has a range of gaps, and boundaries and dirt, and can spread aside to make room. A co-reactant can also change it, as by hydrolysing a silane's remaining ligands. So these numbers don't say whether a real film grows. No barrier in a layer has been checked against a measurement. Forty cases on layers were searched again, from another seed and with twice the effort. In r²SCAN+rVV10, 76 bound states moved by 0.06 eV on average (5% of the binding), and three were lower by 0.2 to 0.9 eV. 126 reactions' tops moved by 0.15 eV (13% of their mean distance from the gas's level): 12 were lower by 0.2 to 1.3 eV, and 14 higher by 0.2 to 1.0. So the fastest rate at 250 °C moved over a hundredfold on 17 of 75 faces. Both searches share their potentials and their rules for sites, and can miss the same path. These are calculated steps on ideal slabs, and no forecast of whether or where a film grows, even where the methods agree. A rule that we built on such steps called 22 of 50 published cases of selective deposition rightly (44%), where always saying “no selectivity” gets 25."], "members": [{"member": "Hf(NMe₂)₄ [tetrakis(dimethylamido)hafnium]", "note": "Hf(NMe₂)₄ → C₈H₂₃HfN₄* + H*, by C–H scission.", "r²SCAN+rVV10": -0.32, "rev-vdW-DF2": -0.07, "optB88-vdW": -0.42}, {"member": "HfCl₄ [hafnium tetrachloride]", "note": "HfCl₄ → HfCl₄*, between the inhibitors. Its top is a constrained structure, and no saddle.", "r²SCAN+rVV10": -0.51, "rev-vdW-DF2": -0.27, "optB88-vdW": -0.48}, {"member": "MoCl₅ [molybdenum pentachloride]", "note": "MoCl₅ → MoCl₄* + Cl*.", "r²SCAN+rVV10": -5.17, "rev-vdW-DF2": -4.76, "optB88-vdW": -4.65}, {"member": "MoO₂Cl₂ [dichlorodioxomolybdenum]", "note": "MoO₂Cl₂ → MoO₂Cl* + Cl*.", "r²SCAN+rVV10": -3.55, "rev-vdW-DF2": -3.18, "optB88-vdW": -3.31}, {"member": "Ru(EtCp)₂ [bis(ethylcyclopentadienyl)ruthenium]", "note": "Ru(EtCp)₂ → C₁₄H₁₇Ru* + H*, by C–H scission.", "r²SCAN+rVV10": -0.28, "rev-vdW-DF2": -0.1, "optB88-vdW": -0.38}, {"member": "Ru(tmm)(CO)₃ [tricarbonyl(trimethylenemethane)ruthenium]", "note": "Ru(tmm)(CO)₃ → Ru(tmm)(CO)₂* + CO*. Its top is a constrained structure, and no saddle.", "r²SCAN+rVV10": -0.15, "rev-vdW-DF2": 0.07, "optB88-vdW": -0.29}], "agreement": {"margin": 0.1, "all methods": {"on_each_member's_sign": {"agree": 3, "disagree": 0, "too_close_to_tell": 3}, "on_each_pair's_order": {"agree": 11, "disagree": 0, "too_close_to_tell": 4}}, "rev-vdW-DF2 against r²SCAN+rVV10": {"on_each_member's_sign": {"agree": 3, "disagree": 0, "too_close_to_tell": 3}, "on_each_pair's_order": {"agree": 14, "disagree": 0, "too_close_to_tell": 1}, "mean_difference": 0.278, "mean_absolute_difference_as_percent_of_the_mean_size": 16.7, "mean_absolute_difference_in_changes_between_members_as_percent_of_their_mean_size": 4.6}, "optB88-vdW against r²SCAN+rVV10": {"on_each_member's_sign": {"agree": 6, "disagree": 0}, "on_each_pair's_order": {"agree": 11, "disagree": 0, "too_close_to_tell": 4}, "mean_difference": 0.075, "mean_absolute_difference_as_percent_of_the_mean_size": 11.3, "mean_absolute_difference_in_changes_between_members_as_percent_of_their_mean_size": 12.7}}}, {"quantity": "the whole precursor's adsorption energy on the layer with one molecule missing, in eV", "methods_and_checks": ["Plane-wave PAW DFT on slabs in the DFT code. Learned potentials proposed the structures, r²SCAN+rVV10 converged them, and any other method is a single point on those. Energies have no zero-point terms. Each member has the fastest of its searched reactions, by transition-state theory at 250 °C and 10 Pa, so the sort can change along the series. A product can fall back until its by-product leaves, or until a further step uses it up, which is assumed to take a second. An H atom that splits off an arriving molecule on a metal is assumed not to return. The layer is one packing in a small periodic cell, on an ideal slab, and a missing molecule repeats in every cell. A real layer has a range of gaps, and boundaries and dirt, and can spread aside to make room. A co-reactant can also change it, as by hydrolysing a silane's remaining ligands. So these numbers don't say whether a real film grows. No barrier in a layer has been checked against a measurement. Forty cases on layers were searched again, from another seed and with twice the effort. In r²SCAN+rVV10, 76 bound states moved by 0.06 eV on average (5% of the binding), and three were lower by 0.2 to 0.9 eV. 126 reactions' tops moved by 0.15 eV (13% of their mean distance from the gas's level): 12 were lower by 0.2 to 1.3 eV, and 14 higher by 0.2 to 1.0. So the fastest rate at 250 °C moved over a hundredfold on 17 of 75 faces. Both searches share their potentials and their rules for sites, and can miss the same path. These are calculated steps on ideal slabs, and no forecast of whether or where a film grows, even where the methods agree. A rule that we built on such steps called 22 of 50 published cases of selective deposition rightly (44%), where always saying “no selectivity” gets 25."], "members": [{"member": "Hf(NMe₂)₄ [tetrakis(dimethylamido)hafnium]", "r²SCAN+rVV10": -1.35, "rev-vdW-DF2": -1.11, "optB88-vdW": -1.45}, {"member": "HfCl₄ [hafnium tetrachloride]", "r²SCAN+rVV10": -3.61, "rev-vdW-DF2": -3.23, "optB88-vdW": -3.18}, {"member": "MoCl₅ [molybdenum pentachloride]", "r²SCAN+rVV10": -6.35, "rev-vdW-DF2": -6.0, "optB88-vdW": -5.82}, {"member": "MoO₂Cl₂ [dichlorodioxomolybdenum]", "r²SCAN+rVV10": -4.07, "rev-vdW-DF2": -3.65, "optB88-vdW": -3.66}, {"member": "Ru(EtCp)₂ [bis(ethylcyclopentadienyl)ruthenium]", "r²SCAN+rVV10": -1.43, "rev-vdW-DF2": -1.15, "optB88-vdW": -1.46}, {"member": "Ru(tmm)(CO)₃ [tricarbonyl(trimethylenemethane)ruthenium]", "r²SCAN+rVV10": -0.97, "rev-vdW-DF2": -0.77, "optB88-vdW": -0.99}], "agreement": {"margin": 0.1, "all methods": {"on_each_member's_sign": {"agree": 6, "disagree": 0}, "on_each_pair's_order": {"agree": 14, "disagree": 0, "too_close_to_tell": 1}}, "rev-vdW-DF2 against r²SCAN+rVV10": {"on_each_member's_sign": {"agree": 6, "disagree": 0}, "on_each_pair's_order": {"agree": 14, "disagree": 0, "too_close_to_tell": 1}, "mean_difference": 0.312, "mean_absolute_difference_as_percent_of_the_mean_size": 10.5, "mean_absolute_difference_in_changes_between_members_as_percent_of_their_mean_size": 4.3}, "optB88-vdW against r²SCAN+rVV10": {"on_each_member's_sign": {"agree": 6, "disagree": 0}, "on_each_pair's_order": {"agree": 14, "disagree": 0, "too_close_to_tell": 1}, "mean_difference": 0.203, "mean_absolute_difference_as_percent_of_the_mean_size": 8.5, "mean_absolute_difference_in_changes_between_members_as_percent_of_their_mean_size": 13.3}}}, {"quantity": "the energy of the fastest reaction's top on the layer with one molecule missing, from the reactants, in eV", "methods_and_checks": ["Plane-wave PAW DFT on slabs in the DFT code. Learned potentials proposed the structures, r²SCAN+rVV10 converged them, and any other method is a single point on those. Energies have no zero-point terms. Each member has the fastest of its searched reactions, by transition-state theory at 250 °C and 10 Pa, so the sort can change along the series. A product can fall back until its by-product leaves, or until a further step uses it up, which is assumed to take a second. An H atom that splits off an arriving molecule on a metal is assumed not to return. The layer is one packing in a small periodic cell, on an ideal slab, and a missing molecule repeats in every cell. A real layer has a range of gaps, and boundaries and dirt, and can spread aside to make room. A co-reactant can also change it, as by hydrolysing a silane's remaining ligands. So these numbers don't say whether a real film grows. No barrier in a layer has been checked against a measurement. Forty cases on layers were searched again, from another seed and with twice the effort. In r²SCAN+rVV10, 76 bound states moved by 0.06 eV on average (5% of the binding), and three were lower by 0.2 to 0.9 eV. 126 reactions' tops moved by 0.15 eV (13% of their mean distance from the gas's level): 12 were lower by 0.2 to 1.3 eV, and 14 higher by 0.2 to 1.0. So the fastest rate at 250 °C moved over a hundredfold on 17 of 75 faces. Both searches share their potentials and their rules for sites, and can miss the same path. These are calculated steps on ideal slabs, and no forecast of whether or where a film grows, even where the methods agree. A rule that we built on such steps called 22 of 50 published cases of selective deposition rightly (44%), where always saying “no selectivity” gets 25."], "members": [{"member": "Hf(NMe₂)₄ [tetrakis(dimethylamido)hafnium]", "note": "Hf(NMe₂)₄ → C₈H₂₃HfN₄* + H*, by C–H scission.", "r²SCAN+rVV10": -0.9, "rev-vdW-DF2": -0.65, "optB88-vdW": -0.86}, {"member": "HfCl₄ [hafnium tetrachloride]", "note": "HfCl₄ → HfCl₃* + Cl*.", "r²SCAN+rVV10": -3.38, "rev-vdW-DF2": -3.02, "optB88-vdW": -2.97}, {"member": "MoCl₅ [molybdenum pentachloride]", "note": "MoCl₅ → MoCl₄* + Cl*.", "r²SCAN+rVV10": -5.94, "rev-vdW-DF2": -5.53, "optB88-vdW": -5.36}, {"member": "MoO₂Cl₂ [dichlorodioxomolybdenum]", "note": "MoO₂Cl₂ → MoO₂Cl* + Cl*.", "r²SCAN+rVV10": -4.12, "rev-vdW-DF2": -3.72, "optB88-vdW": -3.76}, {"member": "Ru(EtCp)₂ [bis(ethylcyclopentadienyl)ruthenium]", "note": "Ru(EtCp)₂ → C₁₄H₁₇Ru* + H*, by C–H scission.", "r²SCAN+rVV10": -0.66, "rev-vdW-DF2": -0.4, "optB88-vdW": -0.59}, {"member": "Ru(tmm)(CO)₃ [tricarbonyl(trimethylenemethane)ruthenium]", "note": "Ru(tmm)(CO)₃ → Ru(tmm)(CO)₂* + CO*. Its top is a constrained structure, and no saddle. Somewhere on its path inhibitors have moved across the face, with no barrier calculated for that.", "r²SCAN+rVV10": -3.22, "rev-vdW-DF2": -2.73, "optB88-vdW": -2.43}], "agreement": {"margin": 0.1, "all methods": {"on_each_member's_sign": {"agree": 6, "disagree": 0}, "on_each_pair's_order": {"agree": 15, "disagree": 0}}, "rev-vdW-DF2 against r²SCAN+rVV10": {"on_each_member's_sign": {"agree": 6, "disagree": 0}, "on_each_pair's_order": {"agree": 15, "disagree": 0}, "mean_difference": 0.362, "mean_absolute_difference_as_percent_of_the_mean_size": 11.9, "mean_absolute_difference_in_changes_between_members_as_percent_of_their_mean_size": 4.7}, "optB88-vdW against r²SCAN+rVV10": {"on_each_member's_sign": {"agree": 6, "disagree": 0}, "on_each_pair's_order": {"agree": 15, "disagree": 0}, "mean_difference": 0.375, "mean_absolute_difference_as_percent_of_the_mean_size": 12.3, "mean_absolute_difference_in_changes_between_members_as_percent_of_their_mean_size": 14.7}}}]}